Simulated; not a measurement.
{"title": "Ordered monolayers of R–OH (R = butyl) on bare β-Ga₂O₃(010)", "method": "Plane-wave PAW DFT in VASP 6.6.1, at 0 K with no vibrations. rev-vdW-DF2 relaxed the structures, and r²SCAN+rVV10, optB88-vdW and BEEF-vdW are single points on those. The three vdW-DFs use VASP's recommended PAW datasets at 500 eV, and r²SCAN+rVV10 harder ones at 600 eV. The single points have real-space projectors, a dipole correction and on a metal a finer mesh of k-points than the relaxations. Smearing is Gaussian, of 0.15 eV on a metal and otherwise 0.03, and energies are extrapolated to none. At each density, rigid molecules with extended chains were packed from random starts, the learned potential PET-MAD-S with D3 relaxed and varied the best of those, and DFT relaxed the lowest few. The free molecule is the lowest of up to four conformers, with its chain extended. A second search on the potential began from the lowest arrangements of the heads and their protons that it had found with ethyl tails. Where a layer seemed to lie too high it had a further start, which was built from a like layer with another tail or on a like face, or came from a longer search on the potential.", "known_errors": "This kind of calculation missed our marks against measured monolayers, each of which was compared at its measured density, or else at the one with the lowest energy per molecule. For 33 layers the change of work function was off by 0.5 to 0.6 eV (69 to 87%, by the functional), mostly too negative, which is about as poor as guessing one value. Only 8 of those were measured from a clean face, and there rev-vdW-DF2 was off by 0.4 eV (56%). The tilts of 22 were off by 23° (109%), mostly too large. The thicknesses of 13 were off by 18%, and the densities of 18 by 19%, both mostly too small. The energies are unchecked. A second, harder search of 55 random layers found a packing over 0.1 eV lower for 3 of them, by up to 0.3 eV (16%). It moved their changes of work function, which depend strongly on the packing, by about 0.14 eV (12%) on average, and by up to 1.6 eV. Finer k-points moved 16 layers' energies by at most 0.02 eV (0.3% on average). The layer is a perfect crystal with at most three molecules in its cell, on a flat face. So small a cell can space the heads unevenly, which overstates a layer's crowding. A real layer has disordered chains, domains and pinholes, and may rebuild the face, as thiolates do on Cu, Ag and Au by binding adatoms. The search started from the stated form of the head, with acidic protons free to move, so another form may be lower. No barrier to forming the layer, or to its falling apart, was calculated. The energies leave out the entropy that a gas loses on binding, and any solvent, so they don't by themselves say which density forms. ", "face": {"name": "bare β-Ga₂O₃(010)", "made": "The slab was cut from the bulk crystal, with 6 planes, of which the lowest 2 are held. Its back is bare and relaxed. It keeps the lattice constants of r²SCAN+rVV10, and was relaxed again in each layer's own cell.", "known_error": "The values are for the face as it was prepared, unless a doubt says otherwise. "}, "molecule": {"formula": "C₄H₁₀O", "smiles": "OCCCC", "R": "butyl"}, "equation": "R–OH → RO* + H*", "notation": "* marks what is on the face, and a negative energy is downhill from the clean face and the gas. The H* is on one of the face's anions. A tilt is from the face's normal, and the thickness runs from the clean face's highest atom to each molecule's highest, both other than H, and is averaged over the cell's molecules. The change of work function is that of the vacuum level over the face, against that under the slab. It leaves out band bending.", "layers": [{"molecules_per_nm²": 4.37, "area_per_molecule_Å²": 22.9, "molecules_in_the_cell": 3, "k_points": "2×3", "energy_per_area_in_rev-vdW-DF2_eV_per_nm²": -8.9, "tilt_of_each_tail_degrees": [45, 47, 57], "thickness_Å": 4.9, "gauche_bonds_within_the_cell's_tails": 0, "each_molecule's_bonds_to_the_face_Å": ["O–Ga 2.02, O–Ga 2.02", "O–Ga 1.94, O–Ga 2.05", "O–Ga 1.87"], "packings_relaxed_with_the_potential": 402, "DFT's_other_packings_above_it_eV_per_molecule": [0.01, 0.13], "notes_on_the_results": {"doubts": ["One of the face's O has moved by 1.5 Å under the layer, and the values include that change of the face."]}}, {"molecules_per_nm²": 2.91, "area_per_molecule_Å²": 34.4, "molecules_in_the_cell": 2, "k_points": "2×3", "energy_per_area_in_rev-vdW-DF2_eV_per_nm²": -6.5, "tilt_of_each_tail_degrees": [76, 56], "thickness_Å": 3.9, "gauche_bonds_within_the_cell's_tails": 0, "each_molecule's_bonds_to_the_face_Å": ["O–Ga 1.89", "O–Ga 1.93, O–Ga 2.00"], "packings_relaxed_with_the_potential": 366, "DFT's_other_packings_above_it_eV_per_molecule": [0.03, 0.06, 0.16]}, {"molecules_per_nm²": 1.46, "area_per_molecule_Å²": 68.7, "molecules_in_the_cell": 1, "k_points": "2×3", "energy_per_area_in_rev-vdW-DF2_eV_per_nm²": -4.0, "tilt_of_each_tail_degrees": [76], "thickness_Å": 3.3, "gauche_bonds_within_the_cell's_tails": 0, "each_molecule's_bonds_to_the_face_Å": ["O–Ga 1.83"], "packings_relaxed_with_the_potential": 161, "DFT's_other_packings_above_it_eV_per_molecule": [0.01, 0.05, 0.1, 0.19], "notes_on_the_results": {"doubts": ["One of the face's O has moved by 2.1 Å under the layer, and the values include that change of the face."]}}], "between_the_densities": {"molecules_per_nm²_with_the_lowest_energy_per_molecule": {"rev-vdW-DF2": 1.46, "r²SCAN+rVV10": 1.46, "optB88-vdW": 1.46, "BEEF-vdW": 1.46}, "one_density_is_within_0.05_eV_of_the_lowest_in_every_method": true, "energy_of_each_added_molecule_eV": {"from 1.46 to 2.91 per nm²": {"BEEF-vdW": -1.1}, "from 2.91 to 4.37 per nm²": {"r²SCAN+rVV10": -1.8, "optB88-vdW": -2.0, "BEEF-vdW": -1.2}}, "note": "An added molecule's energy is a small difference between two layers, which magnifies their errors several times."}, "structure_of_one_layer": {"molecules_per_nm²": 4.37, "cell_Å": [[2.884, 11.854, 0.0], [-5.797, 0.0, 0.0], [0.0, 0.0, 36.0]], "atoms_Å": ["Ga -2.88 7.38 1.37 held", "Ga -0.05 4.48 1.37 held", "Ga 1.46 10.06 1.40 held", "Ga -4.38 1.80 1.40 held", "O -1.26 7.88 1.00 held", "O -1.66 3.98 1.00 held", "O 1.37 8.22 1.04 held", "O -4.30 3.64 1.04 held", "O -4.34 0.07 1.01 held", "O 1.42 11.79 1.01 held", "Ga -1.46 0.98 2.49 held", "Ga -1.47 10.88 2.49 held", "Ga -2.79 4.06 2.47 held", "Ga -0.13 7.80 2.47 held", "O 0.07 2.01 2.72 held", "O -2.99 9.85 2.72 held", "O -2.98 2.07 2.68 held", "O 0.05 9.79 2.68 held", "O 0.10 5.85 2.57 held", "O -3.03 6.01 2.57 held", "Ga -2.96 6.95 4.19", "Ga -0.00 4.90 4.22", "Ga 1.52 9.99 4.21", "Ga -4.47 1.89 4.30", "O -1.33 7.79 4.07", "O -1.63 4.06 4.10", "O 1.28 7.99 4.12", "O -4.24 3.87 4.17", "O -4.33 -0.03 4.17", "O -1.50 0.05 4.15", "Ga -1.47 1.06 5.73", "Ga -1.53 10.87 5.78", "Ga -2.79 4.03 5.65", "Ga -0.15 7.80 5.59", "O 0.17 1.89 5.86", "O -3.10 9.90 5.74", "O -3.03 2.08 5.72", "O 0.03 9.81 5.64", "O 0.05 5.91 5.75", "O -3.01 5.93 5.71", "Ga -2.97 6.95 7.26", "Ga 0.03 5.03 7.41", "Ga 1.33 9.97 7.10", "Ga -4.50 1.84 7.47", "O -1.42 7.91 7.09", "O -1.56 4.11 7.19", "O 1.29 7.99 7.13", "O -4.29 3.88 7.40", "O -1.49 11.69 7.47", "O -1.54 -0.01 7.25", "Ga -1.61 0.75 8.97", "Ga -1.31 10.75 9.15", "Ga -2.69 3.93 8.68", "Ga -0.29 7.95 8.60", "O -0.09 1.92 8.92", "O -3.15 11.24 9.70", "O -2.98 2.04 8.61", "O 0.34 9.73 8.70", "O 0.12 6.16 8.91", "O -3.12 5.92 8.84", "O -1.72 8.84 9.70", "C -2.49 8.36 10.81", "C -1.90 8.74 12.17", "C -0.42 8.37 12.32", "C 0.03 8.37 13.78", "H -2.55 7.27 10.71", "H -3.53 8.74 10.73", "H -2.05 9.82 12.36", "H -2.50 8.21 12.94", "H -0.24 7.38 11.87", "H 0.18 9.09 11.73", "H -0.17 9.33 14.26", "H 1.11 8.17 13.86", "H -0.50 7.59 14.35", "O -0.10 11.78 10.25", "C -0.58 12.67 11.31", "C -0.03 12.25 12.66", "C 1.50 12.26 12.75", "C 2.01 12.06 14.17", "H -1.68 12.64 11.30", "H -0.27 13.70 11.06", "H -0.44 12.95 13.41", "H -0.41 11.25 12.93", "H 1.91 11.47 12.09", "H 1.88 13.21 12.34", "H 1.65 12.86 14.84", "H 3.11 12.07 14.21", "H 1.67 11.10 14.59", "O -1.67 3.77 10.24", "C -1.60 4.82 11.21", "C -0.87 4.37 12.46", "C 0.62 4.10 12.25", "C 1.33 3.79 13.57", "H -2.63 5.14 11.48", "H -1.08 5.69 10.77", "H -0.99 5.16 13.22", "H -1.36 3.46 12.87", "H 0.75 3.26 11.54", "H 1.07 4.99 11.77", "H 1.26 4.65 14.26", "H 2.39 3.56 13.42", "H 0.86 2.92 14.07", "H -0.33 2.76 9.38", "H 1.68 6.02 9.07", "H -3.69 10.45 9.92"]}, "run_times": ["rev-vdW-DF2 relaxation of a molecule in VASP, with the learned potential PET-MAD-S choosing the steps, 2 runs (15 atoms): 256 to 331 s each on 32 vCPUs (AMD EPYC).", "single points of a molecule in VASP, in rev-vdW-DF2, optB88-vdW, BEEF-vdW (15 atoms): 272 s on 32 vCPUs (AMD EPYC).", "single points of a molecule in VASP, in r²SCAN+rVV10 (15 atoms): 201 s on 32 vCPUs (AMD EPYC).", "search over packings with the learned potential PET-MAD-S and D3, 13 runs (78 to 105 atoms): 395 to 1,241 s each on 32 vCPUs (AMD EPYC, Intel Xeon).", "rev-vdW-DF2 relaxation in VASP, with the learned potential PET-MAD-S choosing the steps, 16 runs (60 to 105 atoms): 442 to 2,092 s each on 32 vCPUs (AMD EPYC, Intel Xeon).", "single points in VASP, in rev-vdW-DF2, optB88-vdW, BEEF-vdW, 4 runs (60 to 105 atoms): 710 to 1,925 s each on 32 vCPUs (AMD EPYC, Intel Xeon).", "single points in VASP, in r²SCAN+rVV10, 4 runs (60 to 105 atoms): 2,019 to 3,656 s each on 32 vCPUs (AMD EPYC, Intel Xeon).", "single points in VASP, in rev-vdW-DF2, with spin, 3 runs (75 to 105 atoms): 490 to 852 s each on 32 vCPUs (Intel Xeon).", "search over packings with the learned potential PET-MAD-S and D3, 7 runs (69 to 75 atoms): 198 to 308 s each on 16 vCPUs (AMD EPYC, Intel Xeon)."]}